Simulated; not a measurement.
{"formula": "NiV2Te5", "space_group": "Cmcm", "property": "plasma frequency and Fermi velocity", "method": {"name": "r²SCAN+rVV10", "program": "The DFT code and BoltzTraP2 26.3.1", "known_error": "In our tests on 28 metals, its plasma frequencies missed the measured ones by 13% in the median and were mostly too high, most of all in the magnets Fe and FeSn, at 1.7 and 2.6 times the measured."}, "notes": ["BoltzTraP2 interpolated the bands from 148 irreducible k-points. The sums over the Fermi surface are at 300 K, without spin–orbit coupling. The plasma frequency is Drude's, unscreened. All electrons are taken to have one mean free path λ, which isn't calculated. Correlations that make electrons heavier are left out.", "These are the figures of the magnetic order that is given, and can change much with that order.", "The remaining notes are on the crystal's structure and ground state.", "r²SCAN+rVV10 can give a metal moments that are too large, or that the real one lacks, and can choose the wrong order."], "structure": {"cell": {"a": 3.562, "b": 13.835, "c": 16.454}, "sites": [["Ni", "4c", 0, 0.2089, 0.25], ["V", "8f", 0, 0.2758, 0.6124], ["Te", "4c", 0, 0.8322, 0.25], ["Te", "8f", 0, 0.0847, 0.143], ["Te", "8f", 0, 0.3514, 0.0434]], "relaxed_in": "r²SCAN+rVV10", "starting_structure": "a guess, made by putting other elements into a known structure and scaling its cell"}, "values": {"plasma_frequency_eV": 1.51, "rms_fermi_velocity_1e5_m_per_s": 1.72, "resistivity_times_mean_free_path_1e-16_ohm_m2": 48.0, "lowest_plasma_frequency_eV": 1.17, "highest_plasma_frequency_eV": 1.68, "resistivity_times_mean_free_path_along_best_axis_1e-16_ohm_m2": 36.7, "resistivity_times_mean_free_path_along_worst_axis_1e-16_ohm_m2": 72.7}, "ground_state": {"method": "r²SCAN+rVV10", "program": "dft", "energy_above_hull_meV_per_atom": 93, "magnetic_order": "antiferromagnetic"}, "notes_on_the_results": {"notes": ["The plasma frequency is 1.68 eV along b, 1.63 along a and 1.17 along c, with a root mean square of 1.51. On their own k-mesh, these sums have 0.75 states per eV and atom at the Fermi level.", "The resistivity times λ is 36.7 × 10⁻¹⁶ Ω m² along a, 46.4 along b and 72.7 along c, with a harmonic mean of 48.0."]}, "run_times": {"this_property": ["r²SCAN+rVV10 single point with band energies, 3 runs (16 atoms, 324 k-points, spin-polarised): from 63 s (bands at 69 k-points) to 3.1 min (bands at 320 k-points) on 16 vCPUs, summing to 6.7 min.", "BoltzTraP2, band interpolation and Boltzmann transport, 2 runs (16 atoms, 24 bands): 4 s (69 irreducible k-points) and 4 s (148 irreducible k-points) on 4 vCPUs (AMD EPYC).", "Together these used 1.8 vCPU-hours."]}}